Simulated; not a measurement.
{"formula": "NbWAl6", "space_group": "P4/mmm", "property": "orbital make-up of the electronic states", "method": {"name": "r²SCAN, with Löwdin's projections of the states", "program": "our DFT code", "known_error": "In our tests on 61 crystals, our DFT code and VASP agreed within 0.05 eV on a centre and 1 point on a share nine times in ten, but another choice of orbitals often changes a share by 10 to 60% of itself, and typically moves a centre by 0.1 eV, or by 0.3 for an early metal's d and 0.7 for a metal's p."}, "notes": ["Our DFT code projects the states on free atoms' orbitals, made orthogonal by Löwdin's method, and our own script averages over energy, so counts and shares are approximate.", "A shell's centre is the mean energy of the middle 80% of its filled states, over all its element's atoms, and its marks are the means around their 10% and 90% points. Its count includes its share of the bonds, so a formally empty shell has one too.", "Energies are from the Fermi level, and states are counted down to −17 eV. A shell may have gaps between its marks, so its centre is a mean and needn't be a level. Weight in a distant band can pull a mark far out, and the centre too.", "Densities of states are of both spins, and are converged to about 5%, except beside narrow peaks and in dips. Those at the Fermi level are averaged over about 0.1 eV, so beside a steep edge they take in its tail.", "The rest of the states lies in shells that aren't named, such as most elements' outer s, or in no orbital, as between the atoms. Most metals' empty p shells aren't projected on, so their neighbours' counts and shares take in part of that weight.", "These states are calculated without spin–orbit coupling, which would split W 5d."], "structure": {"cell": {"a": 3.819, "c": 8.397}, "sites": [["Nb", "1a", 0, 0, 0], ["W", "1d", 0.5, 0.5, 0.5], ["Al", "1b", 0, 0, 0.5], ["Al", "1c", 0.5, 0.5, 0], ["Al", "4i", 0, 0.5, 0.2543]], "relaxed_in": "r²SCAN", "starting_structure": "a guess, made by putting other elements into another crystal's structure, and relaxing or resizing it with learned potentials"}, "values": {"filled_shells": {"Nb 4d": {"electrons_per_atom": 4.8, "centre_eV": -2.81, "lower_mark_eV": -6.0, "upper_mark_eV": -1.1}, "W 5d": {"electrons_per_atom": 5.5, "centre_eV": -3.07, "lower_mark_eV": -6.1, "upper_mark_eV": -1.1}, "Al 3p": {"electrons_per_atom": 2.1, "centre_eV": -4.72, "lower_mark_eV": -8.9, "upper_mark_eV": -2.0}}, "states_at_the_fermi_level_per_eV_per_atom": 0.38, "mean_states_per_eV_per_atom_in_ranges_from_the_fermi_level": {"−1.5 to 0 eV": 0.2, "−0.3 to 0 eV": 0.26, "0 to 0.3 eV": 0.57, "0 to 1.5 eV": 0.61}, "shares_at_the_fermi_level_percent": {"W 5d": 42, "Al 3p": 25, "Nb 4d": 13, "the rest": 20}, "states_at_the_fermi_level_per_eV_per_atom_of_its_element": {"Nb 4d": 0.41, "W 5d": 1.26, "Al 3p": 0.12}}, "ground_state": {"method": "r²SCAN", "program": "our DFT code", "energy_above_hull_meV_per_atom": 33, "magnetic_order": "none"}, "notes_on_the_results": {"notes": ["Within 1.5 eV of the Fermi level the density of states, per eV and atom and averaged over about 0.1 eV, is highest (0.77) at +1.15 eV. Within 1.5 eV of the Fermi level it is lowest (0.059) at −0.70 eV."]}, "run_times": {"this_property": ["Our DFT code, r²SCAN single point with density of states (8 atoms, 405 k-points, 2,312-point k-mesh for the density of states): 19 s on 4 vCPUs (AMD EPYC)."]}}